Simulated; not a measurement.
{"formula": "CaY2PdO6", "space_group": "P2_1/c", "property": "phonon spectrum", "method": {"name": "harmonic phonons by finite displacements in r²SCAN", "program": "Our DFT code for the forces and phonopy 4.13 for the interpolation, with our own scripts for the force constants and sums", "known_error": "In our tests of r²SCAN, 11 of 136 crystals with a measured structure had an imaginary mode, and in 7 crystals whose lowest mode was at 20i to 73i cm⁻¹, VASP's lay within 9 cm⁻¹ of it."}, "notes": ["The force constants are from frozen waves at 8 distinct wavevectors, on a superlattice that is at least 10 Å across.", "The LO–TO splitting is from Born charges and ε∞ found by perturbation theory in our DFT code with r²SCAN.", "The optical frequencies at Γ are without the shift of the longitudinal modes.", "The zone's boundary is listed only where a wave doubles the cell.", "The dispersion's lines are in the reciprocal axes of the conventional cell, and run from Γ up to the wave that doubles the primitive cell. A point with * is interpolated, which is least sure for the lowest branches, and can make a real mode imaginary. At ζ = 0 the longitudinal modes have their shift for that direction.", "A negative frequency is an imaginary one.", "Wavevectors q are in the reciprocal axes of the conventional cell.", "The remaining notes are on the crystal's structure and ground state.", "In our tests on compounds of Rh, Ir, Pd, Pt or Au with oxygen or a halogen, the gap in r²SCAN was typically 30 to 50% narrower than HSE06's, which may itself be too wide."], "caution": "Some of these results are doubtful; see the notes after them.", "values": {"has_imaginary_modes": true, "most_imaginary_frequency_cm-1": -70, "most_imaginary_at": "q = (1/2, 0, 0)", "highest_frequency_cm-1": 689, "optical_frequencies_at_gamma_cm-1": [72, 76, 92, 92, 119, 133, 147, 147, 156, 158, 162, 178, 189, 205, 214, 228, 228, 242, 243, 254, 259, 285, 288, 297, 300, 304, 307, 311, 324, 332, 335, 358, 386, 393, 406, 410, 418, 426, 442, 445, 449, 452, 463, 511, 519, 520, 525, 531, 557, 576, 581, 586, 593, 595, 596, 637, 641], "highest_longitudinal_frequency_at_gamma_cm-1": 689, "frequencies_at_zone_boundary_cm-1": {"q = (1/2, 0, 0)": [-70, 47, 82, 97, 107, 113, 132, 132, 134, 137, 139, 141, 145, 161, 183, 183, 202, 205, 212, 229, 230, 239, 243, 249, 268, 269, 289, 303, 314, 316, 328, 329, 342, 347, 357, 370, 381, 396, 410, 415, 416, 429, 449, 460, 480, 495, 502, 527, 543, 549, 551, 554, 562, 577, 585, 588, 646, 647, 651, 663], "q = (1/2, 0, 1/2)": [35, 35, 68, 68, 113, 113, 115, 115, 125, 125, 146, 146, 173, 173, 182, 182, 194, 194, 214, 214, 231, 231, 262, 262, 278, 278, 301, 301, 314, 314, 320, 320, 342, 342, 366, 366, 395, 395, 410, 410, 431, 431, 446, 446, 471, 471, 509, 509, 543, 543, 561, 561, 574, 574, 585, 585, 641, 641, 663, 663], "q = (0, 1/2, 1/2)": [46, 46, 82, 82, 106, 106, 119, 119, 136, 136, 153, 153, 184, 184, 186, 186, 209, 209, 217, 217, 235, 235, 243, 243, 273, 273, 287, 287, 308, 308, 326, 326, 344, 344, 365, 365, 390, 390, 414, 414, 434, 434, 444, 444, 496, 496, 507, 507, 526, 526, 560, 560, 573, 573, 599, 599, 646, 646, 653, 653], "q = (1/2, 1/2, 1/2)": [57, 57, 66, 66, 103, 103, 129, 129, 137, 137, 151, 151, 159, 159, 182, 182, 186, 186, 202, 202, 223, 223, 243, 243, 279, 279, 294, 294, 321, 321, 344, 344, 358, 358, 376, 376, 388, 388, 413, 413, 428, 428, 447, 447, 483, 483, 493, 493, 529, 529, 564, 564, 568, 568, 608, 608, 611, 611, 647, 647], "q = (1/2, 1/2, 0)": [57, 57, 91, 91, 100, 100, 117, 117, 139, 139, 149, 149, 158, 158, 176, 176, 188, 188, 195, 195, 223, 223, 254, 254, 273, 273, 296, 296, 316, 316, 352, 352, 358, 358, 370, 370, 395, 395, 405, 405, 425, 425, 448, 448, 467, 467, 507, 507, 538, 538, 558, 558, 579, 579, 604, 604, 613, 613, 647, 647], "q = (0, 0, 1/2)": [59, 59, 70, 70, 76, 76, 109, 109, 132, 132, 159, 159, 181, 181, 185, 185, 220, 220, 225, 225, 233, 233, 244, 244, 284, 284, 298, 298, 310, 310, 331, 331, 336, 336, 363, 363, 405, 405, 410, 410, 436, 436, 454, 454, 470, 470, 516, 516, 534, 534, 556, 556, 586, 586, 591, 591, 619, 619, 640, 640], "q = (0, 1/2, 0)": [63, 63, 80, 80, 100, 100, 125, 125, 144, 144, 148, 148, 162, 162, 195, 195, 205, 205, 210, 210, 232, 232, 257, 257, 281, 281, 283, 283, 311, 311, 321, 321, 350, 350, 364, 364, 386, 386, 415, 415, 433, 433, 445, 445, 487, 487, 503, 503, 543, 543, 556, 556, 569, 569, 599, 599, 634, 634, 665, 665]}, "dispersion_cm-1": {"(ζ, 0, 0)": {"ζ = 0": [0, 0, 0, 72, 76, 92, 116, 119, 133, 147, 147, 156, 159, 178, 182, 205, 214, 215, 228, 228, 243, 248, 254, 259, 285, 294, 300, 304, 305, 307, 311, 324, 332, 335, 358, 386, 394, 406, 418, 426, 427, 442, 445, 452, 456, 463, 511, 519, 525, 531, 557, 568, 576, 581, 586, 593, 596, 637, 641, 668], "ζ = 1/4*": [-17, 43, 63, 73, 95, 104, 108, 111, 136, 144, 149, 150, 167, 173, 186, 191, 193, 198, 212, 225, 234, 235, 255, 265, 280, 290, 294, 301, 307, 320, 324, 327, 333, 337, 358, 374, 397, 402, 413, 415, 421, 443, 450, 450, 466, 468, 496, 524, 538, 544, 556, 567, 568, 570, 587, 588, 634, 641, 648, 660], "ζ = 1/2": [-70, 47, 82, 97, 107, 113, 132, 132, 134, 137, 139, 141, 145, 161, 183, 183, 202, 205, 212, 229, 230, 239, 243, 249, 268, 269, 289, 303, 314, 316, 328, 329, 342, 347, 357, 370, 381, 396, 410, 415, 416, 429, 449, 460, 480, 495, 502, 527, 543, 549, 551, 554, 562, 577, 585, 588, 646, 647, 651, 663]}, "(0, ζ, 0)": {"ζ = 0": [0, 0, 0, 74, 76, 92, 92, 124, 133, 147, 148, 156, 158, 162, 180, 189, 205, 224, 228, 241, 242, 252, 254, 259, 285, 287, 297, 300, 304, 307, 324, 327, 334, 335, 366, 386, 393, 410, 410, 418, 426, 442, 445, 449, 453, 483, 511, 519, 520, 531, 550, 557, 581, 586, 591, 593, 595, 637, 641, 689], "ζ = 1/4*": [48, 52, 65, 78, 85, 102, 105, 120, 141, 143, 147, 153, 154, 166, 190, 190, 200, 204, 221, 223, 243, 248, 251, 267, 268, 287, 290, 299, 310, 314, 323, 324, 338, 338, 361, 381, 387, 400, 408, 417, 436, 436, 442, 449, 461, 491, 506, 515, 529, 542, 549, 558, 570, 574, 594, 601, 615, 639, 648, 682], "ζ = 1/2": [63, 63, 80, 80, 100, 100, 125, 125, 144, 144, 148, 148, 162, 162, 195, 195, 205, 205, 210, 210, 232, 232, 257, 257, 281, 281, 283, 283, 311, 311, 321, 321, 350, 350, 364, 364, 386, 386, 415, 415, 433, 433, 445, 445, 487, 487, 503, 503, 543, 543, 556, 556, 569, 569, 599, 599, 634, 634, 665, 665]}, "(0, 0, ζ)": {"ζ = 0": [0, 0, 0, 72, 76, 92, 119, 131, 133, 147, 147, 156, 160, 166, 178, 201, 205, 214, 228, 228, 243, 254, 259, 269, 285, 288, 299, 300, 304, 307, 311, 324, 332, 338, 358, 386, 393, 406, 418, 425, 426, 442, 445, 452, 463, 468, 511, 519, 525, 531, 557, 576, 581, 586, 588, 593, 596, 633, 637, 641], "ζ = 1/4*": [30, 36, 58, 69, 80, 81, 114, 123, 126, 140, 154, 161, 168, 173, 187, 198, 208, 209, 221, 231, 242, 247, 249, 258, 283, 291, 294, 299, 304, 309, 327, 327, 332, 336, 358, 376, 401, 405, 413, 415, 438, 438, 443, 460, 462, 471, 512, 519, 529, 531, 557, 565, 586, 588, 590, 590, 605, 629, 638, 641], "ζ = 1/2": [59, 59, 70, 70, 76, 76, 109, 109, 132, 132, 159, 159, 181, 181, 185, 185, 220, 220, 225, 225, 233, 233, 244, 244, 284, 284, 298, 298, 310, 310, 331, 331, 336, 336, 363, 363, 405, 405, 410, 410, 436, 436, 454, 454, 470, 470, 516, 516, 534, 534, 556, 556, 586, 586, 591, 591, 619, 619, 640, 640]}}, "density_of_states": {"bin_width_cm-1": 40, "percent_of_modes": [1, 4, 6, 9, 8, 7, 6, 8, 7, 6, 7, 5, 5, 6, 7, 3, 4, 0], "percent_imaginary": 0.3}, "mean_frequency_cm-1": null, "zero_point_energy_meV_per_atom": null, "vibrational_entropy_J_per_K_mol_atoms": null, "isochoric_heat_capacity_J_per_K_mol_atoms": null}, "structure": {"cell": {"a": 5.441, "b": 5.82, "c": 9.636, "beta": 124.69}, "sites": [["Y", "4e", 0.2643, 0.066, 0.7421], ["Ca", "2a", 0, 0, 0], ["Pd", "2d", 0.5, 0, 0.5], ["O", "4e", 0.1309, 0.0724, 0.2698], ["O", "4e", 0.2554, 0.6765, 0.0567], ["O", "4e", 0.4132, 0.2121, 0.0826]], "relaxed_in": "r²SCAN", "starting_structure": "a guess, made by putting other elements into a known structure and scaling its cell"}, "ground_state": {"method": "r²SCAN", "program": "our DFT code", "energy_above_hull_meV_per_atom": 62, "magnetic_order": "none"}, "notes_on_the_results": {"notes": ["There are imaginary modes at 1 of the 8 wavevectors that were calculated. The lowest calculated mode is 70i cm⁻¹ at q = (1/2, 0, 0). It has 59% of its kinetic energy on O, 29% on Y and 12% on Ca. O moves furthest. So the crystal would distort at 0 K, unless zero-point motion prevents it. Heat can make such a structure stable, which harmonic phonons can't show.", "The sums over the modes don't count as values, since they need every mode to be real. With every imaginary mode, which is 0.3% of all, taken as a real one of the same size, the sums over the zone give a mean frequency of 334 cm⁻¹, a zero-point energy of 62.1 meV per atom, and at 298 K an entropy of 20.6 and a heat capacity of 19.6 J/(K·mol of atoms).", "The remaining notes are on the crystal's structure and ground state.", "The crystal's relaxation moved far from the starting structure."]}, "run_times": {"this_property": ["Our DFT code, r²SCAN single point (20 atoms, 96 k-points): 42 s on 4 vCPUs (Intel Xeon).", "Our DFT code, r²SCAN single point, 144 runs: from 9 s (20 atoms, 96 k-points) to 98 s (40 atoms, 48 k-points) on 16 vCPUs, summing to 66 min.", "Our DFT code, r²SCAN DFPT permittivity and Born charges with their ground state (20 atoms, 60 k-points, further k-points of its own for the field's response): 30 s on 16 vCPUs (Intel Xeon).", "phonopy, phonon spectrum and thermal properties from given force constants (20 atoms): 7 s on 4 vCPUs (AMD EPYC).", "phonopy, phonon density of states from given force constants (20 atoms): 3 s on 4 vCPUs (AMD EPYC).", "phonopy, phonon dispersion from given force constants (20 atoms): 2 s on 4 vCPUs (AMD EPYC).", "Together these used 18 vCPU-hours."]}}